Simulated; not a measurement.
{"series": "Adsorption of the compounds SiX4 on amorphous Al₂O₃ with 7.2 F per nm²", "what_changes": "the ligands", "about": "These values are gathered from the members' own records, and the series may have further members that aren't given here. A pair of members is compared in the methods that have both. The methods disagree on it if two put it in opposite orders, each by more than any stated margin, and it's otherwise too close to tell if one is within that margin. Signs are counted likewise. A percentage is null where the mean size is within the margin. Agreement between methods doesn't show that they're right.", "quantities": [{"quantity": "adsorption energy, in eV", "methods_and_checks": ["Plane-wave PAW DFT, with one adsorbate in a periodic slab's cell. A learned potential proposed the poses, r²SCAN+rVV10 relaxed the best, and the other functionals took its lowest structure, which they relaxed again on metals and left as it was elsewhere, so another form may be lower in them. Each value is for the lowest structure found in which the adsorbate stays whole, counted from the clean slab and the free adsorbate, and is negative for binding. A member that reacted in every start, or in effect in its lowest structure, is missing. Reactions weren't searched for and no barrier was calculated, so a member with no remark on a lower product may be only metastable too. Members can also differ in their cell, as each one's coverage shows, and unlike surfaces in their slab's thickness and in how fully they're ended."], "members": [{"member": "SiH4", "note": "0.9 per nm²; H partly bonded to the surface's Al at 1.98 Å; counted from a metastable form of the clean slab; its class is unchecked against measurements", "r²SCAN+rVV10": -0.45, "rev-vdW-DF2": -0.4, "RPBE-D3": -0.39, "HSE06-D3": -0.52, "ωB97M-V": -0.46}, {"member": "SiF4", "note": "0.9 per nm²; Si bonded to the surface's O at 1.57 Å, with 2 Al–O and 1 Al–F bonds of the slab opened, reaching below the outermost atoms; counted from a metastable form of the clean slab; the search also met a lower product of a reaction, at -1.51 eV in r²SCAN+rVV10; its class is unchecked against measurements", "r²SCAN+rVV10": -1.12, "rev-vdW-DF2": -0.85, "RPBE-D3": -0.65, "HSE06-D3": -0.98, "ωB97M-V": -1.07}, {"member": "SiCl4", "note": "0.9 per nm²; Cl partly bonded to the surface's Al at 2.72 Å; counted from a metastable form of the clean slab; its class is unchecked against measurements", "r²SCAN+rVV10": -0.61, "rev-vdW-DF2": -0.52, "RPBE-D3": -0.53, "HSE06-D3": -0.74, "ωB97M-V": -0.66}, {"member": "SiMe4", "note": "0.9 per nm²; C partly bonded to the surface's Al at 2.61 Å; counted from a metastable form of the clean slab; its class is unchecked against measurements", "r²SCAN+rVV10": -0.59, "rev-vdW-DF2": -0.51, "RPBE-D3": -0.59, "HSE06-D3": -0.7, "ωB97M-V": -0.62}, {"member": "Si(OEt)4", "note": "0.5 per nm²; O bonded to the surface's Al at 1.95 Å; counted from a metastable form of the clean slab; its class is unchecked against measurements", "r²SCAN+rVV10": -2.25, "rev-vdW-DF2": -1.97, "RPBE-D3": -1.85, "HSE06-D3": -2.17, "ωB97M-V": -2.33}], "agreement": {"margin": 0.05, "all methods": {"on_each_member's_sign": {"agree": 5, "disagree": 0}, "on_each_pair's_order": {"agree": 9, "disagree": 0, "too_close_to_tell": 1}}, "rev-vdW-DF2 against r²SCAN+rVV10": {"on_each_member's_sign": {"agree": 5, "disagree": 0}, "on_each_pair's_order": {"agree": 9, "disagree": 0, "too_close_to_tell": 1}, "mean_difference": 0.154, "mean_absolute_difference_as_percent_of_the_mean_size": 15.3, "mean_absolute_difference_in_changes_between_members_as_percent_of_their_mean_size": 15.7}, "RPBE-D3 against r²SCAN+rVV10": {"on_each_member's_sign": {"agree": 5, "disagree": 0}, "on_each_pair's_order": {"agree": 9, "disagree": 0, "too_close_to_tell": 1}, "mean_difference": 0.202, "mean_absolute_difference_as_percent_of_the_mean_size": 20.1, "mean_absolute_difference_in_changes_between_members_as_percent_of_their_mean_size": 31.0}, "HSE06-D3 against r²SCAN+rVV10": {"on_each_member's_sign": {"agree": 5, "disagree": 0}, "on_each_pair's_order": {"agree": 9, "disagree": 0, "too_close_to_tell": 1}, "mean_difference": -0.018, "mean_absolute_difference_as_percent_of_the_mean_size": 10.6, "mean_absolute_difference_in_changes_between_members_as_percent_of_their_mean_size": 17.7}, "ωB97M-V against r²SCAN+rVV10": {"on_each_member's_sign": {"agree": 5, "disagree": 0}, "on_each_pair's_order": {"agree": 9, "disagree": 0, "too_close_to_tell": 1}, "mean_difference": -0.024, "mean_absolute_difference_as_percent_of_the_mean_size": 4.4, "mean_absolute_difference_in_changes_between_members_as_percent_of_their_mean_size": 7.3}}}]}